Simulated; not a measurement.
{"formula": "IrSiSe", "space_group": "P2_1/c", "property": "infrared spectrum", "method": {"name": "r²SCAN, from the harmonic vibrations at Γ and the Born charges", "program": "dft", "known_error": "In our tests of r²SCAN on 200 measured infrared and Raman lines of 41 crystals, half of the frequencies were within 1.6% and nine in ten within 7%, soft ones worst, but no intensity was compared with a measurement."}, "notes": ["By symmetry, the optical modes are 9Ag + 9Bg, seen in Raman spectra alone; and 8Au + 7Bu, seen in infrared spectra alone.", "Only a few kinds of bond are examined in naming a mode's motion, so it may also stretch others.", "The lines are at their harmonic, transverse frequencies. Stability away from Γ wasn't calculated. Intensities are areas, averaged over directions and for a mole of the formula as it's written. A relative one has the largest as 100, and is null where symmetry forbids the line. Brackets give the direction of the field that is absorbed. Only the main shares of the kinetic energy are given.", "The values leave out spin–orbit coupling.", "The remaining notes are on the crystal's structure and ground state.", "The gap in r²SCAN is typically 20 to 30% too narrow, by our tests."], "values": {"infrared_active_lines": 15, "strongest_line_cm-1": 363, "its_intensity_km_per_mol": 446, "total_intensity_km_per_mol": 1401, "highest_polar_longitudinal_frequency_cm-1": 477, "lines": [{"frequency_cm-1": 109, "symmetry": "Bg", "relative_intensity": null, "raman_active": true, "kinetic_energy": "Ir 67%, Se 25%"}, {"frequency_cm-1": 109, "symmetry": "Ag", "relative_intensity": null, "raman_active": true, "kinetic_energy": "Ir 66%, Se 27%"}, {"frequency_cm-1": 120, "symmetry": "Au (∥ b)", "relative_intensity": 0, "raman_active": false, "kinetic_energy": "Ir 81%, Se 16%"}, {"frequency_cm-1": 132, "symmetry": "Bg", "relative_intensity": null, "raman_active": true, "kinetic_energy": "Ir 79%, Se 15%"}, {"frequency_cm-1": 134, "symmetry": "Ag", "relative_intensity": null, "raman_active": true, "kinetic_energy": "Ir 73%, Se 21%"}, {"frequency_cm-1": 139, "symmetry": "Au (∥ b)", "relative_intensity": 3, "raman_active": false, "kinetic_energy": "Ir 79%, Se 16%"}, {"frequency_cm-1": 156, "symmetry": "Bu (⊥ b)", "relative_intensity": 0, "raman_active": false, "kinetic_energy": "Ir 95%"}, {"frequency_cm-1": 178, "symmetry": "Ag", "relative_intensity": null, "raman_active": true, "kinetic_energy": "Ir 76%, Se 21%"}, {"frequency_cm-1": 185, "symmetry": "Bg", "relative_intensity": null, "raman_active": true, "kinetic_energy": "Ir 83%"}, {"frequency_cm-1": 190, "symmetry": "Au (∥ b)", "relative_intensity": 0, "raman_active": false, "kinetic_energy": "Se 80%, Ir 19%"}, {"frequency_cm-1": 193, "symmetry": "Bu (⊥ b)", "relative_intensity": 4, "raman_active": false, "kinetic_energy": "Se 71%, Ir 28%"}, {"frequency_cm-1": 195, "symmetry": "Ag", "relative_intensity": null, "raman_active": true, "kinetic_energy": "Se 56%, Ir 40%"}, {"frequency_cm-1": 201, "symmetry": "Bg", "relative_intensity": null, "raman_active": true, "kinetic_energy": "Se 85%"}, {"frequency_cm-1": 203, "symmetry": "Ag", "relative_intensity": null, "raman_active": true, "kinetic_energy": "Se 85%"}, {"frequency_cm-1": 207, "symmetry": "Au (∥ b)", "relative_intensity": 0, "raman_active": false, "kinetic_energy": "Se 80%, Ir 19%"}, {"frequency_cm-1": 207, "symmetry": "Bu (⊥ b)", "relative_intensity": 2, "raman_active": false, "kinetic_energy": "Se 89%"}, {"frequency_cm-1": 209, "symmetry": "Au (∥ b)", "relative_intensity": 3, "raman_active": false, "kinetic_energy": "Se 72%, Ir 27%"}, {"frequency_cm-1": 210, "symmetry": "Bg", "relative_intensity": null, "raman_active": true, "kinetic_energy": "Se 61%, Ir 38%"}, {"frequency_cm-1": 215, "symmetry": "Bu (⊥ b)", "relative_intensity": 4, "raman_active": false, "kinetic_energy": "Se 76%, Ir 22%"}, {"frequency_cm-1": 224, "symmetry": "Ag", "relative_intensity": null, "raman_active": true, "kinetic_energy": "Se 80%, Ir 20%"}, {"frequency_cm-1": 232, "symmetry": "Bg", "relative_intensity": null, "raman_active": true, "kinetic_energy": "Se 85%"}, {"frequency_cm-1": 315, "symmetry": "Ag", "relative_intensity": null, "raman_active": true, "kinetic_energy": "Si 88%", "motion": "stretches Si–Se and Ir–Si"}, {"frequency_cm-1": 323, "symmetry": "Bg", "relative_intensity": null, "raman_active": true, "kinetic_energy": "Si 94%", "motion": "stretches Ir–Si"}, {"frequency_cm-1": 326, "symmetry": "Ag", "relative_intensity": null, "raman_active": true, "kinetic_energy": "Si 95%", "motion": "stretches Ir–Si and Si–Se"}, {"frequency_cm-1": 326, "symmetry": "Bu (⊥ b)", "relative_intensity": 59, "raman_active": false, "kinetic_energy": "Si 89%", "motion": "stretches Si–Se"}, {"frequency_cm-1": 331, "symmetry": "Au (∥ b)", "relative_intensity": 46, "raman_active": false, "kinetic_energy": "Si 88%", "motion": "stretches Si–Se"}, {"frequency_cm-1": 348, "symmetry": "Au (∥ b)", "relative_intensity": 1, "raman_active": false, "kinetic_energy": "Si 96%", "motion": "stretches Ir–Si"}, {"frequency_cm-1": 352, "symmetry": "Bg", "relative_intensity": null, "raman_active": true, "kinetic_energy": "Si 87%", "motion": "stretches Si–Se"}, {"frequency_cm-1": 363, "symmetry": "Bu (⊥ b)", "relative_intensity": 100, "raman_active": false, "kinetic_energy": "Si 90%", "motion": "stretches Ir–Si"}, {"frequency_cm-1": 451, "symmetry": "Ag", "relative_intensity": null, "raman_active": true, "kinetic_energy": "Si 97%", "motion": "stretches Ir–Si"}, {"frequency_cm-1": 456, "symmetry": "Bu (⊥ b)", "relative_intensity": 52, "raman_active": false, "kinetic_energy": "Si 94%", "motion": "stretches Ir–Si"}, {"frequency_cm-1": 459, "symmetry": "Au (∥ b)", "relative_intensity": 37, "raman_active": false, "kinetic_energy": "Si 94%", "motion": "stretches Ir–Si"}, {"frequency_cm-1": 510, "symmetry": "Bg", "relative_intensity": null, "raman_active": true, "kinetic_energy": "Si 97%", "motion": "stretches Ir–Si"}]}, "structure": {"cell": {"a": 6.073, "b": 6.058, "c": 6.115, "beta": 112.23}, "sites": [["Ir", "4e", 0.2195, 0.0107, 0.2064], ["Si", "4e", 0.1518, 0.1384, 0.8237], ["Se", "4e", 0.3402, 0.6157, 0.1388]], "relaxed_in": "r²SCAN", "starting_structure": "a guess, made by putting other elements into another crystal's structure, and relaxing or resizing it with learned potentials"}, "ground_state": {"method": "r²SCAN", "program": "dft", "energy_above_hull_meV_per_atom": 0, "magnetic_order": "none"}, "notes_on_the_results": {"notes": ["The Born charges, as means over directions and each element's atoms, are −3.42 for Ir, 3.40 for Si and 0.02 for Se. A line's dipole needn't follow from the mean Born charges, since their principal values run from −3.87 to −2.69 for Ir and from −0.41 to 0.38 for Se."]}, "run_times": {"this_property": ["r²SCAN DFPT Γ-point phonons, permittivity and Born charges with their ground state (12 atoms, 5×5×5 k-mesh, further k-points of its own for the field's response): 81 s on 16 vCPUs (AMD EPYC)."]}}